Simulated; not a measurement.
{"series": "The slip by 1/2[1 -1 0] on (1 1 1), in the shuffle set in zinc-blende BAs, by normal strain", "what_changes": "the normal strain", "about": "These values are gathered from the members' own records, and the series may have further members that aren't given here. A pair of members is compared in the methods that have both. The methods disagree on it if two put it in opposite orders, each by more than any stated margin, and it's otherwise too close to tell if one is within that margin. Signs are counted likewise. A percentage is null where the mean size is within the margin. Agreement between methods doesn't show that they're right.", "quantities": [{"quantity": "the highest energy on the straight path, in mJ/m²", "methods_and_checks": [{"for": ["−3% of normal strain"], "about": "r²SCAN relaxed a member in the DFT code, with plane waves and PAW, and any other functional is a single point on that structure, scaled to its own volume but for HSE06 and TASK. The strain lies along the normal, with the plane's lattice held. Every functional's energy is at r²SCAN's constant normal stress, and counts the work done against that, which is most of the strain's effect, so their agreement on it says little. The energy of slip hasn't been checked against measurements. The effect of strain or of carriers hasn't been checked against measurements."}, {"for": ["none"], "about": "r²SCAN relaxed a member in the DFT code, with plane waves and PAW, and any other functional is a single point on that structure, scaled to its own volume but for HSE06 and TASK. The energy of slip hasn't been checked against measurements."}], "members": [{"member": "−3% of normal strain", "r2SCAN": 3425.0, "HSE06": 3601.0, "PBEsol": 3129.0, "LDA": 3226.0}, {"member": "none", "r2SCAN": 3134.0, "HSE06": 3365.0, "PBEsol": 2940.0, "LDA": 3037.0}], "agreement": {"margin": 5.0, "all methods": {"on_each_member's_sign": {"agree": 2, "disagree": 0}, "on_each_pair's_order": {"agree": 1, "disagree": 0}}, "HSE06 against r2SCAN": {"on_each_member's_sign": {"agree": 2, "disagree": 0}, "on_each_pair's_order": {"agree": 1, "disagree": 0}, "mean_difference": 204.0, "mean_absolute_difference_as_percent_of_the_mean_size": 6.2, "mean_absolute_difference_in_changes_between_members_as_percent_of_their_mean_size": 18.9}, "PBEsol against r2SCAN": {"on_each_member's_sign": {"agree": 2, "disagree": 0}, "on_each_pair's_order": {"agree": 1, "disagree": 0}, "mean_difference": -245.0, "mean_absolute_difference_as_percent_of_the_mean_size": 7.5, "mean_absolute_difference_in_changes_between_members_as_percent_of_their_mean_size": 35.1}, "LDA against r2SCAN": {"on_each_member's_sign": {"agree": 2, "disagree": 0}, "on_each_pair's_order": {"agree": 1, "disagree": 0}, "mean_difference": -148.0, "mean_absolute_difference_as_percent_of_the_mean_size": 4.5, "mean_absolute_difference_in_changes_between_members_as_percent_of_their_mean_size": 35.1}}}, {"quantity": "the highest energy on the path that relaxes sideways, in mJ/m²", "methods_and_checks": [{"for": ["−3% of normal strain"], "about": "r²SCAN relaxed a member in the DFT code, with plane waves and PAW, and any other functional is a single point on that structure, scaled to its own volume but for HSE06 and TASK. The strain lies along the normal, with the plane's lattice held. Every functional's energy is at r²SCAN's constant normal stress, and counts the work done against that, which is most of the strain's effect, so their agreement on it says little. The energy of slip hasn't been checked against measurements. The effect of strain or of carriers hasn't been checked against measurements."}, {"for": ["none"], "about": "r²SCAN relaxed a member in the DFT code, with plane waves and PAW, and any other functional is a single point on that structure, scaled to its own volume but for HSE06 and TASK. The energy of slip hasn't been checked against measurements."}], "members": [{"member": "−3% of normal strain", "r2SCAN": 3182.0, "HSE06": 3349.0, "PBEsol": 2863.0, "LDA": 2949.0}, {"member": "none", "r2SCAN": 2962.0, "HSE06": 3174.0, "PBEsol": 2732.0, "LDA": 2818.0}], "agreement": {"margin": 5.0, "all methods": {"on_each_member's_sign": {"agree": 2, "disagree": 0}, "on_each_pair's_order": {"agree": 1, "disagree": 0}}, "HSE06 against r2SCAN": {"on_each_member's_sign": {"agree": 2, "disagree": 0}, "on_each_pair's_order": {"agree": 1, "disagree": 0}, "mean_difference": 190.0, "mean_absolute_difference_as_percent_of_the_mean_size": 6.2, "mean_absolute_difference_in_changes_between_members_as_percent_of_their_mean_size": 20.5}, "PBEsol against r2SCAN": {"on_each_member's_sign": {"agree": 2, "disagree": 0}, "on_each_pair's_order": {"agree": 1, "disagree": 0}, "mean_difference": -274.0, "mean_absolute_difference_as_percent_of_the_mean_size": 8.9, "mean_absolute_difference_in_changes_between_members_as_percent_of_their_mean_size": 40.5}, "LDA against r2SCAN": {"on_each_member's_sign": {"agree": 2, "disagree": 0}, "on_each_pair's_order": {"agree": 1, "disagree": 0}, "mean_difference": -188.0, "mean_absolute_difference_as_percent_of_the_mean_size": 6.1, "mean_absolute_difference_in_changes_between_members_as_percent_of_their_mean_size": 40.5}}}]}